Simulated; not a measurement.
{"material": "P4₂/mnm IrO₂(110) on P4/nmm Ba₂OTe(001)", "family": "metals on semiconductors and insulators", "design": {"substrate": "Ba2OTe", "film": "IrO2", "fit": 1}, "method": "One abrupt interface between two stoichiometric slabs in vacuum, at 0 K, with the film strained to the substrate. Indices are on the axes of each space group's standard setting. Each crystal was relaxed beforehand in r²SCAN+rVV10 in VASP. The learned potential PET-MAD ranked its faces and endings, and with D3 chose the arrangement, and but for magnetic metals and some other magnets set the film's thinning and inner displacements and each slab's far face, which DFT holds as they are. r²SCAN+rVV10 in our DFT code (PAW, 480 eV, dipole correction) relaxed up to 6 Å on each side of the interface, and the same atoms of each slab alone, for up to three pairs of endings. The values are those of the pair with the highest work of separation less the cost of its two cuts, which is the potential's less what the bare slabs gain in DFT. Band edges are those of the unstrained bulk crystals in HSE06, plus any spin–orbit shift from r²SCAN in VASP, lined up by the atoms' potentials in each slab's middle, and followed to the interface along any field there.", "check_against_measurements": {"summary": "The barriers were compared with published measurements on 249 pairs, whatever face was measured and with a pair's two barriers related by its measured gap, and were 0.45 eV off for electrons and 0.53 for holes (root mean square), with the largest misses on wide gaps. Their differences between two substrates under one metal beat predicting none, though for electrons only narrowly without the gaps of over 5 eV, but those between two metals on one substrate didn't: they were 0.44 eV off against 0.38, though 70% of those measured at 0.2 eV or more had the right sign. The works were compared with those of 62 pairs, mostly from liquid drops on ceramics or glass and then raised by 28% (the median by which the solid metals' calculated surface energies exceed their liquids' measured surface tensions), and were 0.76 J/m² too high on average, most of all on nitrides, SiC and diamond, and their differences were worse than predicting none (1.04 against 0.54 J/m²). The dipole is unchecked. Where two metals' barriers were calculated to differ by 0.65 eV or more, the measured difference was typically a third of that, so a ranking of metals is the calculation's, and may not hold in real contacts. The 25 electron barriers that were calculated at 0.6 eV or less, with 1.5 eV or more for holes, were 0.5 eV too low on average. About a fifth of the library was added after this comparison: most of its magnets, ordered alloys and semimetals, every crystal of over 24 atoms, and those with Pr, Nd or a noble gas. Eleven electron barriers with those metals, seven of them Cr's, were then 0.77 eV off, or 0.43 without Cr on BN, which was 2.2 eV too low. Three more were stopped unfinished.", "properties": {"electron barrier": {"bar": "missed, with an error in a change of substrate of 0.63 eV, against a bar of 0.40 and 1.31 for predicting no change", "least_change_taken_as_resolved": "0.65 eV"}, "hole barrier": {"bar": "missed, with an error in a change of substrate of 0.80 eV, against a bar of 0.40 and 1.71 for predicting no change", "least_change_taken_as_resolved": "0.8 eV"}}, "failed": {"a barrier's change between two metals on one substrate": "an error of 0.44 eV, against a bar of 0.40 and 0.38 for predicting no change", "work of separation": "an error in a change of 1.04 J/m², against a bar of 0.45 and 0.54 for predicting no change"}}, "known_limit": "Against measurements of liquid metals on crystals with a gap, this method's works of separation did worse than predicting no change. They are those of ideal, clean faces, and can be many times the measured ones, above all on diamond, SiC and nitrides.", "warnings": ["Nothing tests how far the two crystals would react in time, or whether this interface could be grown. Other faces, endings or oxygen contents can give very different values."], "substrate": {"formula": "Ba2OTe", "space_group": "P4/nmm", "lattice_lengths_A": [5.042, 5.042, 9.982], "face": "(001)", "cells_in_the_ending": 1, "outer_planes_before_relaxing": "Ba, Te at 0.4 Å, O at 2.4 Å", "on_the_relaxed_bare_face": "each element's outermost atom lies at a depth of 0.0 Å for Ba, 0.3 Å for Te and 2.4 Å for O", "hse06_gap_eV": 2.42, "r2scan_rvv10_gap_without_spin_orbit_coupling_eV": 2.1, "spin_orbit_coupling_included": true, "bare_ionisation_energy_eV": 4.44, "bare_electron_affinity_eV": 2.02}, "film": {"formula": "IrO2", "space_group": "P4_2/mnm", "lattice_lengths_A": [4.47, 4.47, 3.159], "face": "(110)", "cells_in_the_ending": 1, "outer_planes_before_relaxing": "O, Ir₂O₂ at 1.2 Å, O at 2.4 Å", "on_the_relaxed_bare_face": "each element's outermost atom lies at a depth of 0.0 Å for O and 1.2 Å for Ir", "note": "The lattice lengths are the unstrained crystal's, and the bare levels the strained film's.", "bare_work_function_eV": 6.08}, "fit": "5 cells of IrO₂(110) on 4 of Ba₂OTe(001), with [1-11] along [110], in 101.7 Å² and 184 atoms; the film is strained by +0.9% and +0.9% in the plane and −0.2% along its normal", "values": {"electron_barrier_eV": 1.54, "hole_barrier_eV": 0.88, "work_of_separation_J_per_m2": 1.08, "shortest_distance_across_A": 2.42, "interface_dipole_eV": 2.52}, "standard_errors": {}, "definitions": {"electron_barrier_eV": "The substrate's conduction edge less the Fermi level.", "hole_barrier_eV": "The Fermi level less the substrate's valence edge.", "work_of_separation_J_per_m2": "The energy to part the interface into two relaxed slabs, with the film still strained.", "shortest_distance_across_A": "The shortest distance between an atom of the substrate and one of the film.", "interface_dipole_eV": "How far joining raises the film's levels against the substrate's, from where a common vacuum level puts them."}, "search": ["the learned potential PET-MAD, with D3's dispersion, relaxed 32 placings, and has a work of separation of 0.93 J/m² for this one", "Ba₂OTe ends, before relaxing and in one cell of its face, in Ba, Te at 0.4 Å, O at 2.4 Å", "IrO₂ ends, before relaxing and in one cell of its face, in O, Ir₂O₂ at 1.2 Å, O at 2.4 Å"], "other_endings": [], "bonding": "shortest distance across 2.42 Å (O–Ba, the film's atom first); contacts within 1.17 times their covalent radii and 0.7 Å of both atoms' shortest: O–Ba 7.9 per nm² at 2.42–3.09 Å, Ir–Te 2.0 per nm² at 2.76 Å, Ir–Ba 2.0 per nm² at 3.45–3.48 Å", "structure": {"cell_A": [[5.042, 5.042, 0.0], [-10.083, 10.083, 0.0], [0.0, 0.0, 44.8]], "symbols": "Ba Te O Ba Ba O Te Ba Ba Te O Ba Ba O Te Ba Ba Te O Ba Ba O Te Ba Ba Te O Ba Ba O Te Ba Ba Te O Ba Ba O Te Ba Ba Te O Ba Ba O Te Ba Ba Te O Ba Ba O Te Ba Ba Te O Ba Ba O Te Ba O Ir Ir O O O O Ir Ir O O O O Ir Ir O O O O Ir Ir O O O O Ir Ir O O O O Ir Ir O O O O Ir Ir O O O O Ir Ir O O O O Ir Ir O O O O Ir Ir O O O O Ir Ir O O O O Ir Ir O O O O Ir Ir O O O O Ir Ir O O O O Ir Ir O O O O Ir Ir O O O O Ir Ir O O O O Ir Ir O O O O Ir Ir O O O O Ir Ir O O O", "substrate_atoms": 64, "positions_from_the_learned_potential_A": [[-5.04, 7.57, 7.21], [-2.52, 5.04, 7.53], [-5.04, 7.57, 9.59], [-0.01, 10.08, 10.5], [-2.53, 7.56, 10.49], [-2.52, 5.04, 11.37], [-5.04, 7.56, 13.46], [-2.52, 5.04, 13.81], [-5.04, 7.56, 17.13], [-2.52, 5.04, 17.48], [-5.04, 7.56, 19.57], [-0.13, 10.06, 20.43], [-2.63, 7.43, 20.57], [-2.55, 4.84, 21.28], [-5.24, 7.3, 23.18], [-2.68, 4.49, 23.78], [-5.04, 12.61, 7.21], [-2.52, 10.09, 7.53], [-5.04, 12.61, 9.59], [-5.05, 10.08, 10.5], [-2.53, 12.6, 10.49], [-2.52, 10.08, 11.37], [-5.04, 12.6, 13.46], [-2.52, 10.08, 13.81], [-5.04, 12.6, 17.13], [-2.52, 10.08, 17.48], [-5.04, 12.6, 19.57], [-5.04, 10.08, 20.42], [-2.52, 12.61, 20.51], [-2.58, 9.91, 21.35], [-4.84, 12.83, 23.16], [-2.9, 9.98, 23.88], [0.0, 2.52, 7.21], [-7.56, 10.09, 7.53], [0.0, 2.53, 9.59], [5.04, 5.04, 10.5], [2.51, 2.52, 10.49], [-7.56, 10.08, 11.37], [0.0, 2.52, 13.46], [-7.56, 10.08, 13.81], [0.0, 2.52, 17.13], [-7.56, 10.08, 17.48], [0.0, 2.52, 19.57], [-9.97, 10.1, 20.44], [2.62, 2.62, 20.57], [-7.5, 10.23, 21.35], [0.5, 2.84, 24.1], [-7.2, 10.16, 23.87], [0.0, 7.57, 7.21], [2.52, 5.04, 7.53], [0.0, 7.57, 9.59], [-0.01, 5.04, 10.5], [2.51, 7.56, 10.49], [2.52, 5.04, 11.37], [0.0, 7.56, 13.46], [2.52, 5.04, 13.81], [0.0, 7.56, 17.13], [2.52, 5.04, 17.48], [0.0, 7.56, 19.57], [0.01, 5.04, 20.54], [2.52, 7.56, 20.2], [2.55, 5.23, 21.28], [-0.49, 7.19, 24.12], [2.69, 5.51, 23.8], [-0.45, 6.51, 37.59], [-2.47, 2.48, 36.37], [-0.95, 8.03, 36.45], [0.92, 8.65, 36.49], [-1.82, 4.37, 36.49], [-0.45, 6.51, 35.21], [2.55, 7.51, 34.45], [-0.46, 6.5, 33.27], [-2.98, 3.98, 33.26], [-1.12, 4.61, 33.28], [0.19, 8.4, 33.26], [2.56, 7.51, 32.05], [-0.46, 6.5, 31.3], [2.56, 7.51, 30.09], [-0.97, 8.0, 30.08], [0.9, 8.63, 30.08], [-1.83, 4.37, 30.09], [-0.47, 6.48, 28.84], [2.57, 7.51, 28.16], [-0.45, 6.54, 26.8], [-2.97, 4.0, 26.95], [-1.12, 4.62, 26.73], [0.22, 8.41, 27.01], [2.56, 7.52, 25.73], [-1.46, 9.54, 37.59], [-3.48, 5.51, 36.37], [-1.96, 11.05, 36.45], [-5.13, 6.63, 36.49], [-2.83, 7.4, 36.49], [-1.46, 9.54, 35.21], [-3.5, 5.49, 34.45], [-1.47, 9.53, 33.27], [-3.99, 7.01, 33.26], [-2.13, 7.63, 33.28], [-5.86, 6.39, 33.26], [-3.49, 5.5, 32.05], [-1.47, 9.53, 31.3], [-3.49, 5.49, 30.1], [-1.98, 11.04, 30.09], [-5.15, 6.62, 30.09], [-2.84, 7.38, 30.1], [-1.54, 9.51, 28.91], [-3.48, 5.51, 28.16], [-1.41, 9.53, 26.98], [-3.98, 7.04, 26.95], [-2.1, 7.65, 26.94], [-5.85, 6.4, 26.87], [-3.54, 5.53, 25.79], [-7.51, 7.52, 37.59], [-4.48, 8.53, 36.37], [-8.01, 9.03, 36.45], [-6.14, 9.66, 36.49], [-3.84, 10.42, 36.49], [-7.51, 7.52, 35.21], [-4.51, 8.51, 34.45], [-2.48, 12.55, 33.27], [-5.0, 10.03, 33.26], [-3.14, 10.66, 33.28], [-6.87, 9.41, 33.26], [-4.5, 8.52, 32.05], [-2.48, 12.55, 31.3], [-4.5, 8.52, 30.1], [-8.02, 9.02, 30.09], [-6.15, 9.64, 30.11], [-3.85, 10.42, 30.11], [-2.5, 12.55, 28.88], [-4.49, 8.55, 28.17], [-7.52, 7.52, 26.94], [-5.0, 10.04, 26.94], [-3.1, 10.66, 26.78], [-6.89, 9.41, 26.79], [-4.4, 8.58, 25.75], [-8.52, 10.55, 37.59], [-5.49, 11.56, 36.37], [1.06, 1.98, 36.45], [-7.14, 12.68, 36.49], [-4.85, 13.45, 36.49], [-8.52, 10.54, 35.21], [-5.52, 11.54, 34.45], [-8.53, 10.54, 33.27], [-6.01, 13.06, 33.26], [-4.14, 13.68, 33.28], [2.21, 2.35, 33.26], [-5.5, 11.55, 32.05], [-8.53, 10.54, 31.3], [-5.51, 11.55, 30.1], [1.05, 1.98, 30.08], [-7.16, 12.68, 30.1], [-4.85, 13.44, 30.1], [-8.48, 10.54, 28.91], [-5.51, 11.53, 28.17], [-8.58, 10.55, 26.98], [-6.01, 13.04, 26.94], [-4.14, 13.67, 26.87], [2.18, 2.34, 26.91], [-5.59, 11.48, 25.74], [0.55, 3.49, 37.59], [3.58, 4.5, 36.37], [0.05, 5.0, 36.45], [1.93, 5.62, 36.49], [-0.81, 1.35, 36.49], [0.55, 3.49, 35.21], [3.55, 4.48, 34.45], [0.54, 3.48, 33.27], [3.07, 6.0, 33.26], [-0.11, 1.58, 33.28], [1.2, 5.38, 33.26], [3.57, 4.49, 32.05], [0.55, 3.48, 31.3], [3.57, 4.49, 30.1], [0.04, 4.99, 30.07], [1.91, 5.61, 30.09], [-0.81, 1.35, 30.09], [0.55, 3.5, 28.84], [3.57, 4.48, 28.16], [0.53, 3.45, 26.79], [3.06, 5.99, 26.95], [-0.14, 1.58, 26.99], [1.2, 5.36, 26.72], [3.63, 4.47, 25.78]], "relaxed_positions_A": [[-5.04, 7.57, 7.21], [-2.52, 5.04, 7.53], [-5.04, 7.57, 9.59], [-0.01, 10.08, 10.5], [-2.53, 7.56, 10.49], [-2.52, 5.04, 11.37], [-5.04, 7.56, 13.46], [-2.52, 5.04, 13.81], [-5.04, 7.56, 17.13], [-2.52, 5.04, 17.48], [-5.04, 7.56, 19.57], [-0.14, 10.05, 20.43], [-2.63, 7.42, 20.55], [-2.55, 4.84, 21.28], [-5.26, 7.31, 23.2], [-2.67, 4.5, 23.78], [-5.04, 12.61, 7.21], [-2.52, 10.09, 7.53], [-5.04, 12.61, 9.59], [-5.05, 10.08, 10.5], [-2.53, 12.6, 10.49], [-2.52, 10.08, 11.37], [-5.04, 12.6, 13.46], [-2.52, 10.08, 13.81], [-5.04, 12.6, 17.13], [-2.52, 10.08, 17.48], [-5.04, 12.6, 19.57], [-5.03, 10.08, 20.41], [-2.52, 12.61, 20.52], [-2.58, 9.9, 21.37], [-4.83, 12.83, 23.17], [-2.89, 9.98, 23.87], [0.0, 2.52, 7.21], [-7.56, 10.09, 7.53], [0.0, 2.53, 9.59], [5.04, 5.04, 10.5], [2.51, 2.52, 10.49], [-7.56, 10.08, 11.37], [0.0, 2.52, 13.46], [-7.56, 10.08, 13.81], [0.0, 2.52, 17.13], [-7.56, 10.08, 17.48], [0.0, 2.52, 19.57], [-9.95, 10.11, 20.43], [2.63, 2.65, 20.55], [-7.5, 10.24, 21.36], [0.52, 2.84, 24.13], [-7.2, 10.17, 23.86], [0.0, 7.57, 7.21], [2.52, 5.04, 7.53], [0.0, 7.57, 9.59], [-0.01, 5.04, 10.5], [2.51, 7.56, 10.49], [2.52, 5.04, 11.37], [0.0, 7.56, 13.46], [2.52, 5.04, 13.81], [0.0, 7.56, 17.13], [2.52, 5.04, 17.48], [0.0, 7.56, 19.57], [0.01, 5.04, 20.53], [2.52, 7.56, 20.17], [2.56, 5.23, 21.29], [-0.5, 7.21, 24.15], [2.7, 5.51, 23.79], [-0.46, 6.51, 37.59], [-2.47, 2.48, 36.37], [-0.96, 8.03, 36.45], [0.92, 8.65, 36.49], [-1.82, 4.38, 36.49], [-0.46, 6.51, 35.21], [2.54, 7.51, 34.45], [-0.47, 6.51, 33.27], [-2.99, 3.98, 33.26], [-1.12, 4.61, 33.28], [0.19, 8.4, 33.26], [2.56, 7.51, 32.05], [-0.46, 6.5, 31.3], [2.56, 7.51, 30.1], [-0.97, 8.0, 30.09], [0.9, 8.64, 30.09], [-1.83, 4.37, 30.1], [-0.47, 6.48, 28.87], [2.56, 7.51, 28.16], [-0.45, 6.53, 26.83], [-2.97, 4.0, 26.98], [-1.12, 4.62, 26.8], [0.22, 8.42, 27.01], [2.56, 7.52, 25.76], [-1.46, 9.54, 37.59], [-3.48, 5.51, 36.37], [-1.96, 11.05, 36.45], [-5.13, 6.64, 36.49], [-2.83, 7.4, 36.49], [-1.46, 9.54, 35.21], [-3.51, 5.49, 34.45], [-1.47, 9.53, 33.27], [-3.99, 7.01, 33.26], [-2.13, 7.63, 33.28], [-5.86, 6.39, 33.26], [-3.49, 5.5, 32.05], [-1.47, 9.53, 31.3], [-3.49, 5.5, 30.11], [-1.98, 11.04, 30.11], [-5.15, 6.62, 30.09], [-2.84, 7.39, 30.11], [-1.54, 9.52, 28.92], [-3.48, 5.51, 28.17], [-1.42, 9.52, 26.99], [-3.98, 7.04, 26.97], [-2.1, 7.64, 26.98], [-5.84, 6.4, 26.89], [-3.52, 5.53, 25.8], [-7.51, 7.52, 37.59], [-4.49, 8.53, 36.37], [-8.01, 9.04, 36.45], [-6.14, 9.66, 36.49], [-3.84, 10.43, 36.49], [-7.51, 7.52, 35.21], [-4.51, 8.52, 34.45], [-2.48, 12.56, 33.27], [-5.0, 10.03, 33.26], [-3.14, 10.66, 33.28], [-6.87, 9.41, 33.26], [-4.5, 8.52, 32.05], [-2.48, 12.55, 31.3], [-4.5, 8.52, 30.1], [-8.02, 9.03, 30.11], [-6.15, 9.65, 30.1], [-3.85, 10.42, 30.1], [-2.49, 12.55, 28.91], [-4.49, 8.54, 28.17], [-7.52, 7.51, 26.97], [-5.0, 10.03, 26.94], [-3.11, 10.65, 26.84], [-6.9, 9.41, 26.84], [-4.37, 8.57, 25.76], [-8.52, 10.55, 37.59], [-5.49, 11.56, 36.37], [1.06, 1.98, 36.45], [-7.15, 12.69, 36.49], [-4.85, 13.45, 36.49], [-8.52, 10.55, 35.21], [-5.52, 11.54, 34.45], [-8.53, 10.54, 33.27], [-6.01, 13.06, 33.26], [-4.15, 13.68, 33.28], [2.2, 2.35, 33.26], [-5.51, 11.55, 32.05], [-8.53, 10.54, 31.3], [-5.51, 11.55, 30.1], [1.05, 1.99, 30.09], [-7.16, 12.68, 30.11], [-4.86, 13.45, 30.09], [-8.46, 10.55, 28.92], [-5.51, 11.53, 28.16], [-8.58, 10.54, 27.0], [-6.02, 13.03, 26.96], [-4.16, 13.67, 26.89], [2.18, 2.34, 26.96], [-5.63, 11.49, 25.75], [0.55, 3.49, 37.59], [3.58, 4.5, 36.37], [0.05, 5.0, 36.45], [1.93, 5.63, 36.49], [-0.82, 1.35, 36.49], [0.55, 3.49, 35.21], [3.55, 4.48, 34.45], [0.54, 3.48, 33.27], [3.06, 6.0, 33.26], [-0.11, 1.58, 33.28], [1.2, 5.38, 33.26], [3.57, 4.49, 32.05], [0.54, 3.48, 31.3], [3.57, 4.49, 30.1], [0.04, 4.99, 30.08], [1.91, 5.61, 30.1], [-0.82, 1.35, 30.09], [0.55, 3.51, 28.87], [3.56, 4.48, 28.17], [0.53, 3.46, 26.82], [3.05, 5.99, 26.97], [-0.14, 1.57, 27.0], [1.19, 5.37, 26.8], [3.59, 4.46, 25.8]], "largest_force_eV_per_A": 0.03}, "run_times": ["structure search with the learned potential PET-MAD and D3 (184 atoms): 572 s on 16 vCPUs (AMD EPYC).", "r²SCAN+rVV10 potentials and edges of a bulk crystal in our DFT code (8 atoms): 6 s on 16 vCPUs (AMD EPYC).", "HSE06 band edges of a bulk crystal in our DFT code (8 atoms): 8 s on 16 vCPUs (AMD EPYC).", "r²SCAN+rVV10 relaxation of a slab in our DFT code, 3 runs (64 to 184 atoms): 71 to 742 s each on 16 vCPUs (Intel Xeon).", "r²SCAN+rVV10 single point of a slab in our DFT code (184 atoms): 246 s on 60 vCPUs (Intel Xeon).", "r²SCAN+rVV10 single point of a slab in our DFT code, 2 runs (64 to 120 atoms): 102 to 106 s each on 16 vCPUs (Intel Xeon)."]}